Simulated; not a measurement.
{"series": "Ru in place of Nb at the dislocations of Nb", "what_changes": "the dislocation", "about": "These values are gathered from the members' own records, and the series may have further members that aren't given here. A pair of members is compared in the methods that have both. The methods disagree on it if two put it in opposite orders, each by more than any stated margin, and it's otherwise too close to tell if one is within that margin. Signs are counted likewise. A percentage is null where the mean size is within the margin. Agreement between methods doesn't show that they're right.", "quantities": [{"quantity": "the binding energy at the best place found, in eV (positive for attraction)", "methods_and_checks": ["Plane-wave PAW DFT, on periodic arrays of dislocations 1 to 4 nm apart. PBEsol relaxed the structures, or RPBE those of Fe, Co and Ni, and the other methods are single points. This kind of calculation narrowly missed its check against measurements. r²SCAN gave 9 of 13 bindings within a factor of 1.5 (median error 18%), while H in Al, N in Fe, O in Ta and Ag in Al were 36 to 70% too weak. Differences between like cases had 13 of 16 signs right, but a median error of 53%, where 50% was allowed. That covers only the hosts Al, Fe, Ni, Cu, Ag, Ta and W."], "members": [{"member": "1/2⟨111⟩ edge dislocation", "PBEsol": 0.12, "r²SCAN": 0.11, "RPBE": 0.13}, {"member": "1/2⟨111⟩ screw dislocation", "note": "Its record lists doubts.", "PBEsol": -0.06, "r²SCAN": -0.04, "RPBE": -0.04}, {"member": "1/2⟨111⟩ 71° mixed dislocation", "PBEsol": 0.15, "r²SCAN": 0.16, "RPBE": 0.18}], "agreement": {"margin": 0.03, "all methods": {"on_each_member's_sign": {"agree": 3, "disagree": 0}, "on_each_pair's_order": {"agree": 2, "disagree": 0, "too_close_to_tell": 1}}, "r²SCAN against PBEsol": {"on_each_member's_sign": {"agree": 3, "disagree": 0}, "on_each_pair's_order": {"agree": 2, "disagree": 0, "too_close_to_tell": 1}, "mean_difference": 0.00667, "mean_absolute_difference_as_percent_of_the_mean_size": 12.1, "mean_absolute_difference_in_changes_between_members_as_percent_of_their_mean_size": 14.3}, "RPBE against PBEsol": {"on_each_member's_sign": {"agree": 3, "disagree": 0}, "on_each_pair's_order": {"agree": 2, "disagree": 0, "too_close_to_tell": 1}, "mean_difference": 0.02, "mean_absolute_difference_as_percent_of_the_mean_size": 18.2, "mean_absolute_difference_in_changes_between_members_as_percent_of_their_mean_size": 9.5}}}]}